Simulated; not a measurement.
{"series": "Single impacts of Ar at 50 eV on amorphous Al₂O₃, along the normal, aimed at a point 0.1 Å from the highest atom of the first element in the host's formula", "what_changes": "the surface's ending or coverage, and with it the atoms at the aim", "about": "These values are gathered from the members' own records, and the series may have further members that aren't given here. A pair of members is compared in the methods that have both. The methods disagree on it if two put it in opposite orders, each by more than any stated margin, and it's otherwise too close to tell if one is within that margin. Signs are counted likewise. A percentage is null where the mean size is within the margin. Agreement between methods doesn't show that they're right.", "quantities": [{"quantity": "the share of its energy that the projectile takes away, in %", "methods_and_checks": ["Each value is from one trajectory of a neutral atom into a slab at rest, by Born–Oppenheimer dynamics in VASP in the functional that is named. It hasn't been checked against measurements. The periodic cells are small, which can change what leaves and the damage. Such cells were tested against much larger ones with Ar, on a learned potential. Where either cell lost an atom off its top, both lost as many in about 70%. The counts of broken bonds differed by 28% of their mean. Bonds are judged by distance."], "members": [{"member": "a rearranged form of amorphous Al₂O₃ with F", "note": "In r²SCAN: The Ar is reflected, and keeps 1.72 eV (3.4% of its energy). Nothing else leaves within 537 fs. Once relaxed, atoms of the slab that have moved by over 1 Å: 3 Al and 2 F (the deepest began 3.1 Å beneath the host's top). The furthest move is 2.56 Å. Bonds between its remaining atoms that are broken: 3 Al–O and 3 Al–F. New ones: 6 Al–O and 2 Al–F (1.64 to 2.14 Å).", "r²SCAN": 3.4}, {"member": "bare amorphous Al₂O₃", "note": "In r²SCAN: The Ar is reflected, and keeps 1.40 eV (2.8% of its energy). Nothing else leaves within 271 fs. Once relaxed, atoms of the slab that have moved by over 1 Å: none. The furthest move is 0.58 Å. Bonds between its remaining atoms that are broken: 1 Al–O. New ones: 2 Al–O (2.13 to 2.15 Å). That is only a rearrangement, within 0.2 eV of the untouched slab's energy.", "r²SCAN": 2.8}]}, {"quantity": "the projectile's greatest depth beneath the top layer of Al atoms, in Å", "methods_and_checks": ["Each value is from one trajectory of a neutral atom into a slab at rest, by Born–Oppenheimer dynamics in VASP in the functional that is named. It hasn't been checked against measurements. That layer's height is the one above which the slab at rest has about one such atom per 30 Å²."], "members": [{"member": "a rearranged form of amorphous Al₂O₃ with F", "note": "Its highest Al, which is bonded to 3 O and 1 F, lies 0.9 Å above that layer, and its highest atom of any kind 2.3 Å.", "r²SCAN": -1.89}, {"member": "bare amorphous Al₂O₃", "note": "Its highest Al, which is bonded to 3 O, lies 0.8 Å above that layer, and its highest atom of any kind 1.3 Å.", "r²SCAN": -1.7}]}, {"quantity": "the greatest kinetic energy of any of the slab's atoms, in eV", "methods_and_checks": ["Each value is from one trajectory of a neutral atom into a slab at rest, by Born–Oppenheimer dynamics in VASP in the functional that is named. It hasn't been checked against measurements."], "members": [{"member": "a rearranged form of amorphous Al₂O₃ with F", "r²SCAN": 20.9}, {"member": "bare amorphous Al₂O₃", "r²SCAN": 35.86}]}, {"quantity": "the potential energy at the step with the greatest force on the projectile, in eV", "methods_and_checks": ["Single points in VASP on structures from one r²SCAN trajectory for each member, counted from the slab at rest and the projectile far away. All the methods share those structures, and what an impact leaves is partly chance, so their agreement doesn't make a jump between members a trend. No such energy has been checked against a measurement."], "members": [{"member": "a rearranged form of amorphous Al₂O₃ with F", "r²SCAN": 11.63, "r²SCAN+rVV10": 11.46, "PBEsol": 11.24, "RPBE": 12.33}, {"member": "bare amorphous Al₂O₃", "r²SCAN": 24.39, "r²SCAN+rVV10": 24.26, "PBEsol": 23.74, "RPBE": 25.07}], "agreement": {"margin": 0.2, "all methods": {"on_each_member's_sign": {"agree": 2, "disagree": 0}, "on_each_pair's_order": {"agree": 1, "disagree": 0}}, "r²SCAN+rVV10 against r²SCAN": {"on_each_member's_sign": {"agree": 2, "disagree": 0}, "on_each_pair's_order": {"agree": 1, "disagree": 0}, "mean_difference": -0.15, "mean_absolute_difference_as_percent_of_the_mean_size": 0.8, "mean_absolute_difference_in_changes_between_members_as_percent_of_their_mean_size": 0.3}, "PBEsol against r²SCAN": {"on_each_member's_sign": {"agree": 2, "disagree": 0}, "on_each_pair's_order": {"agree": 1, "disagree": 0}, "mean_difference": -0.52, "mean_absolute_difference_as_percent_of_the_mean_size": 2.9, "mean_absolute_difference_in_changes_between_members_as_percent_of_their_mean_size": 2.0}, "RPBE against r²SCAN": {"on_each_member's_sign": {"agree": 2, "disagree": 0}, "on_each_pair's_order": {"agree": 1, "disagree": 0}, "mean_difference": 0.69, "mean_absolute_difference_as_percent_of_the_mean_size": 3.8, "mean_absolute_difference_in_changes_between_members_as_percent_of_their_mean_size": 0.2}}}, {"quantity": "the lasting energy of the relaxed slab and of all that left it, in eV", "methods_and_checks": ["Single points in VASP on structures from one r²SCAN trajectory for each member, counted from the slab at rest and the projectile far away. All the methods share those structures, and what an impact leaves is partly chance, so their agreement doesn't make a jump between members a trend. No such energy has been checked against a measurement. The periodic cells are small, which can change what leaves and the damage. Such cells were tested against much larger ones with Ar, on a learned potential. Where either cell lost an atom off its top, both lost as many in about 70%. The counts of broken bonds differed by 28% of their mean. Bonds are judged by distance."], "members": [{"member": "a rearranged form of amorphous Al₂O₃ with F", "r²SCAN": 1.8, "r²SCAN+rVV10": 1.76, "PBEsol": 1.42, "RPBE": 1.39}, {"member": "bare amorphous Al₂O₃", "r²SCAN": 0.08, "r²SCAN+rVV10": 0.09, "PBEsol": 0.11, "RPBE": 0.22}], "agreement": {"margin": 0.3, "all methods": {"on_each_member's_sign": {"agree": 1, "disagree": 0, "too_close_to_tell": 1}, "on_each_pair's_order": {"agree": 1, "disagree": 0}}, "r²SCAN+rVV10 against r²SCAN": {"on_each_member's_sign": {"agree": 1, "disagree": 0, "too_close_to_tell": 1}, "on_each_pair's_order": {"agree": 1, "disagree": 0}, "mean_difference": -0.015, "mean_absolute_difference_as_percent_of_the_mean_size": 2.7, "mean_absolute_difference_in_changes_between_members_as_percent_of_their_mean_size": 2.9}, "PBEsol against r²SCAN": {"on_each_member's_sign": {"agree": 1, "disagree": 0, "too_close_to_tell": 1}, "on_each_pair's_order": {"agree": 1, "disagree": 0}, "mean_difference": -0.175, "mean_absolute_difference_as_percent_of_the_mean_size": 21.8, "mean_absolute_difference_in_changes_between_members_as_percent_of_their_mean_size": 23.8}, "RPBE against r²SCAN": {"on_each_member's_sign": {"agree": 1, "disagree": 0, "too_close_to_tell": 1}, "on_each_pair's_order": {"agree": 1, "disagree": 0}, "mean_difference": -0.135, "mean_absolute_difference_as_percent_of_the_mean_size": 29.3, "mean_absolute_difference_in_changes_between_members_as_percent_of_their_mean_size": 32.0}}}]}